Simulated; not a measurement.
{"material": "F-43m GaN(110) on Pna2₁ CdP₂(100)", "family": "junctions of semiconductors and insulators", "design": {"substrate": "CdP2", "film": "GaN F-43m", "fit": 1}, "method": "One abrupt interface between two stoichiometric slabs in vacuum, at 0 K, with the film strained to the substrate. Indices are on the axes of each space group's standard setting. Each crystal was relaxed beforehand in r²SCAN+rVV10 in VASP. The learned potential PET-MAD ranked its faces and endings, and with D3 chose the arrangement, and but for magnetic metals and some other magnets set the film's thinning and inner displacements and each slab's far face, which DFT holds as they are. r²SCAN+rVV10 in our DFT code (PAW, 480 eV, dipole correction) relaxed up to 6 Å on each side of the interface, and the same atoms of each slab alone, for up to three pairs of endings. The values are those of the pair with the highest work of separation less the cost of its two cuts, which is the potential's less what the bare slabs gain in DFT. Band edges are those of the unstrained bulk crystals in HSE06, plus any spin–orbit shift from r²SCAN in VASP, lined up by the atoms' potentials in each slab's middle, and followed to the interface along any field there.", "check_against_measurements": {"summary": "The valence offsets were compared with published measurements on 103 pairs, whatever face was measured, and the conduction offsets on 40, many of them derived from measured gaps. They were 0.91 and 0.93 eV off (root mean square). Half of the valence offsets were within 0.38 eV, but 19 missed by over 1 eV, and the worst by 3.9 eV. Sorted afterwards, those with a face that is said to be made neutral by a partly filled plane, or with a warning of a field, did no better than predicting no change, and those with a gap of over 6 eV were about 1.2 eV off. The work and the dipole are unchecked. About a fifth of the library was added after this comparison: most of its magnets, ordered alloys and semimetals, every crystal of over 24 atoms, and those with Pr, Nd or a noble gas.", "properties": {"valence offset": {"bar": "missed, with a mean error in a change of 0.92 eV, against a bar of 0.35 and 1.76 for predicting no change", "least_change_taken_as_resolved": "0.95 eV"}, "conduction offset": {"bar": "missed, with a mean error in a change of 0.70 eV, against a bar of 0.35 and 1.42 for predicting no change", "least_change_taken_as_resolved": "0.95 eV"}}}, "known_limit": "Our DFT code often warns that a k-mesh, which is shifted off Γ, lacks the crystal's symmetry. For 107 bulk crystals with that warning, the HSE06 gaps were within 0.1 eV of VASP's. Its effect on the slabs is untested.", "warnings": ["Nothing tests how far the two crystals would react in time, or whether this interface could be grown. Other faces, endings or oxygen contents can give very different values."], "substrate": {"formula": "CdP2", "space_group": "Pna2_1", "lattice_lengths_A": [9.919, 5.402, 5.17], "face": "(100)", "cells_in_the_ending": 1, "outer_planes_before_relaxing": "Cd, P at 0.3 Å, P₂ at 1.5 Å, P at 2.7 Å", "on_the_relaxed_bare_face": "each element's outermost atom lies at a depth of 0.0 Å for P and 0.3 Å for Cd", "hse06_gap_eV": 2.12, "r2scan_rvv10_gap_without_spin_orbit_coupling_eV": 1.6, "spin_orbit_coupling_included": true, "bare_ionisation_energy_eV": 5.06, "bare_electron_affinity_eV": 2.94}, "film": {"formula": "GaN", "space_group": "F-43m", "lattice_lengths_A": [4.497, 4.497, 4.497], "face": "(110)", "cells_in_the_ending": 1, "outer_planes_before_relaxing": "GaN, GaN at 1.6 Å", "on_the_relaxed_bare_face": "each element's outermost atom lies at a depth of 0.0 Å for N and 0.2 Å for Ga", "note": "The lattice lengths are the unstrained crystal's, and the bare levels the strained film's.", "hse06_gap_eV": 3.0, "r2scan_rvv10_gap_without_spin_orbit_coupling_eV": 2.14, "spin_orbit_coupling_included": true, "bare_ionisation_energy_eV": 6.65, "bare_electron_affinity_eV": 3.64}, "fit": "6 cells of GaN(110) on 3 of CdP₂(100), with [1-1-2] along [010], in 83.8 Å² and 216 atoms; the film is strained by −0.4% and −1.9% in the plane and +0.8% along its normal", "values": {"valence_offset_eV": -1.05, "conduction_offset_eV": -0.16, "work_of_separation_J_per_m2": 0.73, "shortest_distance_across_A": 2.26, "interface_dipole_eV": 0.54, "alignment": "staggered (type II), with the lower conduction edge in GaN and the higher valence edge in CdP₂"}, "standard_errors": {}, "definitions": {"valence_offset_eV": "The film's valence edge less the substrate's.", "conduction_offset_eV": "The film's conduction edge less the substrate's.", "work_of_separation_J_per_m2": "The energy to part the interface into two relaxed slabs, with the film still strained.", "shortest_distance_across_A": "The shortest distance between an atom of the substrate and one of the film.", "interface_dipole_eV": "How far joining raises the film's levels against the substrate's, from where a common vacuum level puts them."}, "search": ["the learned potential PET-MAD, with D3's dispersion, relaxed 32 placings, and has a work of separation of 0.79 J/m² for this one", "CdP₂ ends, before relaxing and in one cell of its face, in Cd, P at 0.3 Å, P₂ at 1.5 Å, P at 2.7 Å", "GaN ends, before relaxing and in one cell of its face, in GaN, GaN at 1.6 Å"], "other_endings": [], "bonding": "shortest distance across 2.26 Å (N–Cd, the film's atom first); contacts within 1.17 times their covalent radii and 0.7 Å of both atoms' shortest: N–Cd 3.6 per nm² at 2.26–2.45 Å, Ga–P 3.6 per nm² at 2.40–2.65 Å, Ga–Cd 2.4 per nm² at 2.75 Å", "structure": {"cell_A": [[0.0, 5.402, 0.0], [-15.51, 0.0, 0.0], [0.0, 0.0, 50.4]], "symbols": "Cd P P P P Cd Cd P P P P Cd Cd P P P P Cd Cd P P P P Cd Cd P P P P Cd Cd P P P P Cd Cd P P P P Cd Cd P P P P Cd Cd P P P P Cd Cd P P P P Cd Cd P P P P Cd Cd P P P P Cd Ga N Ga N Ga N Ga N Ga N Ga N Ga N Ga N Ga N Ga N Ga N Ga N Ga N Ga N Ga N Ga N Ga N Ga N Ga N Ga N Ga N Ga N Ga N Ga N Ga N Ga N Ga N Ga N Ga N Ga N Ga N Ga N Ga N Ga N Ga N Ga N Ga N Ga N Ga N Ga N Ga N Ga N Ga N Ga N Ga N Ga N Ga N Ga N Ga N Ga N Ga N Ga N Ga N Ga N Ga N Ga N Ga N Ga N Ga N Ga N Ga N Ga N Ga N Ga N Ga N Ga N Ga N Ga N Ga N Ga N Ga N Ga N", "substrate_atoms": 72, "positions_from_the_learned_potential_A": [[-7.55, 0.64, 6.83], [-5.82, 2.5, 6.54], [-6.93, 3.84, 7.84], [-9.63, 1.5, 7.99], [-8.55, 3.02, 9.1], [-10.33, 4.85, 9.44], [-7.75, 2.16, 11.33], [-5.96, 0.32, 11.66], [-6.98, 4.18, 12.79], [-9.57, 1.23, 12.91], [-8.55, 5.08, 14.04], [-10.34, 3.24, 14.37], [-7.75, 0.54, 16.29], [-5.96, 2.38, 16.62], [-6.98, 3.93, 17.75], [-9.57, 1.48, 17.87], [-8.55, 3.02, 19.0], [-10.34, 4.86, 19.33], [-7.55, 2.27, 21.19], [-5.85, 0.34, 21.62], [-7.06, 4.4, 22.82], [-9.53, 1.48, 22.59], [-8.54, 0.24, 24.01], [-9.95, 3.57, 23.97], [-2.38, 0.64, 6.83], [-0.65, 2.5, 6.54], [-1.76, 3.84, 7.84], [-4.46, 1.5, 7.99], [-3.38, 3.02, 9.1], [-5.16, 4.85, 9.44], [-2.58, 2.16, 11.33], [-0.79, 0.32, 11.66], [-1.81, 4.18, 12.79], [-4.4, 1.23, 12.91], [-3.38, 5.08, 14.04], [-5.17, 3.24, 14.37], [-2.58, 0.54, 16.29], [-0.79, 2.38, 16.62], [-1.81, 3.93, 17.75], [-4.4, 1.48, 17.87], [-3.38, 3.02, 19.0], [-5.17, 4.86, 19.33], [-2.62, 1.91, 21.15], [-0.83, 0.14, 21.55], [-1.7, 3.85, 22.55], [-4.2, 0.91, 22.97], [-3.47, 4.38, 23.68], [-5.57, 2.78, 24.24], [-12.72, 0.64, 6.83], [-10.99, 2.5, 6.54], [-12.1, 3.84, 7.84], [-14.8, 1.5, 7.99], [-13.72, 3.02, 9.1], [-15.5, 4.85, 9.44], [-12.92, 2.16, 11.33], [-11.13, 0.32, 11.66], [-12.15, 4.18, 12.79], [-14.74, 1.23, 12.91], [-13.72, 5.08, 14.04], [-15.51, 3.24, 14.37], [-12.92, 0.54, 16.29], [-11.13, 2.38, 16.62], [-12.15, 3.93, 17.75], [-14.74, 1.48, 17.87], [-13.72, 3.02, 19.0], [-15.51, 4.86, 19.33], [-12.99, 2.23, 21.29], [-11.18, 0.43, 21.52], [-12.08, 4.24, 22.71], [-14.81, 1.14, 22.81], [-13.73, 5.05, 23.87], [-15.37, 3.22, 24.29], [-10.78, 1.14, 43.62], [-11.55, 2.79, 43.86], [-10.9, 3.68, 42.27], [-11.56, 0.08, 42.23], [-10.9, 0.98, 40.61], [-8.96, 0.99, 40.63], [-10.91, 3.67, 39.03], [-11.55, 0.09, 39.03], [-10.91, 0.97, 37.43], [-8.97, 0.99, 37.43], [-13.49, 0.07, 35.82], [-11.55, 0.09, 35.82], [-10.91, 0.97, 34.22], [-11.55, 2.79, 34.22], [-10.91, 3.67, 32.62], [-11.55, 0.09, 32.62], [-10.9, 0.97, 31.03], [-8.96, 0.97, 31.0], [-10.91, 3.67, 29.49], [-11.54, 0.08, 29.44], [-10.88, 0.97, 27.83], [-8.94, 0.89, 27.79], [-10.88, 3.82, 26.57], [-11.49, 0.11, 26.25], [-13.36, 2.94, 43.62], [-14.13, 4.59, 43.86], [-13.48, 0.08, 42.27], [-14.14, 1.88, 42.23], [-13.49, 2.78, 40.61], [-11.55, 2.79, 40.63], [-13.49, 0.07, 39.03], [-14.14, 1.89, 39.03], [-13.49, 2.77, 37.43], [-11.55, 2.79, 37.43], [-0.57, 1.87, 35.82], [-14.14, 1.89, 35.82], [-13.49, 2.77, 34.22], [-14.14, 4.59, 34.22], [-13.49, 0.07, 32.62], [-14.14, 1.89, 32.62], [-13.49, 2.78, 31.03], [-11.56, 2.77, 31.05], [-13.48, 0.09, 29.4], [-14.15, 1.91, 29.42], [-13.52, 2.82, 27.81], [-11.6, 2.74, 27.91], [-13.36, 0.25, 26.18], [-14.19, 1.95, 26.22], [-3.02, 1.14, 43.62], [-3.79, 2.79, 43.86], [-3.14, 3.68, 42.27], [-3.8, 0.08, 42.23], [-3.15, 0.98, 40.61], [-1.21, 0.99, 40.63], [-3.15, 3.67, 39.03], [-3.8, 0.09, 39.03], [-3.15, 0.97, 37.43], [-1.21, 0.99, 37.43], [-5.74, 0.07, 35.82], [-3.8, 0.09, 35.82], [-3.15, 0.97, 34.22], [-3.8, 2.79, 34.22], [-3.15, 3.67, 32.62], [-3.8, 0.09, 32.62], [-3.16, 0.99, 31.04], [-1.23, 0.97, 31.05], [-3.14, 3.72, 29.41], [-3.82, 0.12, 29.45], [-3.17, 1.06, 27.87], [-1.26, 0.93, 27.94], [-3.02, 3.93, 26.19], [-3.78, 0.22, 26.31], [-0.44, 4.74, 43.62], [-1.21, 0.99, 43.86], [-0.56, 1.88, 42.27], [-1.22, 3.68, 42.23], [-0.56, 4.58, 40.61], [-14.13, 4.59, 40.63], [-0.57, 1.87, 39.03], [-1.21, 3.69, 39.03], [-0.57, 4.57, 37.43], [-14.14, 4.59, 37.43], [-3.15, 3.67, 35.82], [-1.21, 3.69, 35.82], [-0.57, 4.57, 34.22], [-1.21, 0.99, 34.22], [-0.57, 1.87, 32.62], [-1.21, 3.69, 32.62], [-0.56, 4.57, 31.03], [-14.14, 4.6, 31.0], [-0.56, 1.88, 29.52], [-1.2, 3.68, 29.42], [-0.52, 4.56, 27.82], [-14.11, 4.65, 27.75], [-0.48, 1.95, 26.62], [-1.16, 3.64, 26.21], [-5.61, 2.94, 43.62], [-6.38, 4.59, 43.86], [-5.73, 0.08, 42.27], [-6.39, 1.88, 42.23], [-5.73, 2.78, 40.61], [-3.79, 2.79, 40.63], [-5.74, 0.07, 39.03], [-6.38, 1.89, 39.03], [-5.74, 2.77, 37.43], [-3.8, 2.79, 37.43], [-8.32, 1.87, 35.82], [-6.38, 1.89, 35.82], [-5.74, 2.77, 34.22], [-6.38, 4.59, 34.22], [-5.74, 0.07, 32.62], [-6.38, 1.89, 32.62], [-5.73, 2.77, 31.01], [-3.8, 2.81, 31.0], [-5.75, 0.08, 29.44], [-6.37, 1.91, 29.37], [-5.7, 2.83, 27.78], [-3.77, 2.89, 27.74], [-5.59, 0.27, 26.45], [-6.38, 1.94, 26.16], [-8.19, 4.74, 43.62], [-8.96, 0.99, 43.86], [-8.31, 1.88, 42.27], [-8.97, 3.68, 42.23], [-8.32, 4.58, 40.61], [-6.38, 4.59, 40.63], [-8.32, 1.87, 39.03], [-8.97, 3.69, 39.03], [-8.32, 4.57, 37.43], [-6.38, 4.59, 37.43], [-10.91, 3.67, 35.82], [-8.97, 3.69, 35.82], [-8.32, 4.57, 34.22], [-8.97, 0.99, 34.22], [-8.32, 1.87, 32.62], [-8.97, 3.69, 32.62], [-8.33, 4.55, 31.01], [-6.39, 4.58, 31.01], [-8.31, 1.83, 29.39], [-8.97, 3.64, 29.39], [-8.34, 4.47, 27.74], [-6.42, 4.6, 27.78], [-8.28, 1.75, 26.2], [-9.09, 3.45, 26.18]], "relaxed_positions_A": [[-7.55, 0.64, 6.83], [-5.82, 2.5, 6.54], [-6.93, 3.84, 7.84], [-9.63, 1.5, 7.99], [-8.55, 3.02, 9.1], [-10.33, 4.85, 9.44], [-7.75, 2.16, 11.33], [-5.96, 0.32, 11.66], [-6.98, 4.18, 12.79], [-9.57, 1.23, 12.91], [-8.55, 5.08, 14.04], [-10.34, 3.24, 14.37], [-7.75, 0.54, 16.29], [-5.96, 2.38, 16.62], [-6.98, 3.93, 17.75], [-9.57, 1.48, 17.87], [-8.55, 3.02, 19.0], [-10.34, 4.86, 19.33], [-7.59, 2.23, 21.2], [-5.92, 0.28, 21.64], [-7.15, 4.39, 22.86], [-9.6, 1.49, 22.62], [-8.59, 0.27, 24.05], [-10.02, 3.59, 23.97], [-2.38, 0.64, 6.83], [-0.65, 2.5, 6.54], [-1.76, 3.84, 7.84], [-4.46, 1.5, 7.99], [-3.38, 3.02, 9.1], [-5.16, 4.85, 9.44], [-2.58, 2.16, 11.33], [-0.79, 0.32, 11.66], [-1.81, 4.18, 12.79], [-4.4, 1.23, 12.91], [-3.38, 5.08, 14.04], [-5.17, 3.24, 14.37], [-2.58, 0.54, 16.29], [-0.79, 2.38, 16.62], [-1.81, 3.93, 17.75], [-4.4, 1.48, 17.87], [-3.38, 3.02, 19.0], [-5.17, 4.86, 19.33], [-2.65, 1.87, 21.15], [-0.84, 0.13, 21.56], [-1.78, 3.85, 22.5], [-4.27, 0.89, 22.98], [-3.48, 4.41, 23.75], [-5.56, 2.81, 24.25], [-12.72, 0.64, 6.83], [-10.99, 2.5, 6.54], [-12.1, 3.84, 7.84], [-14.8, 1.5, 7.99], [-13.72, 3.02, 9.1], [-15.5, 4.85, 9.44], [-12.92, 2.16, 11.33], [-11.13, 0.32, 11.66], [-12.15, 4.18, 12.79], [-14.74, 1.23, 12.91], [-13.72, 5.08, 14.04], [-15.51, 3.24, 14.37], [-12.92, 0.54, 16.29], [-11.13, 2.38, 16.62], [-12.15, 3.93, 17.75], [-14.74, 1.48, 17.87], [-13.72, 3.02, 19.0], [-15.51, 4.86, 19.33], [-13.05, 2.19, 21.31], [-11.21, 0.39, 21.55], [-12.16, 4.22, 22.73], [-14.87, 1.16, 22.86], [-13.77, 5.06, 23.93], [-15.49, 3.29, 24.24], [-10.75, 1.18, 43.66], [-11.52, 2.82, 43.89], [-10.87, 3.72, 42.3], [-11.53, 0.12, 42.26], [-10.87, 1.02, 40.64], [-8.93, 1.03, 40.67], [-10.88, 3.71, 39.06], [-11.53, 0.13, 39.06], [-10.88, 1.01, 37.46], [-8.94, 1.03, 37.46], [-13.46, 0.11, 35.86], [-11.53, 0.13, 35.86], [-10.88, 1.01, 34.25], [-11.53, 2.83, 34.25], [-10.88, 3.71, 32.65], [-11.53, 0.13, 32.65], [-10.87, 1.0, 31.06], [-8.93, 1.01, 31.04], [-10.88, 3.7, 29.51], [-11.51, 0.11, 29.48], [-10.86, 1.0, 27.85], [-8.92, 0.93, 27.82], [-10.85, 3.84, 26.58], [-11.48, 0.13, 26.29], [-13.33, 2.98, 43.66], [-14.1, 4.63, 43.89], [-13.45, 0.12, 42.3], [-14.11, 1.92, 42.26], [-13.46, 2.82, 40.64], [-11.52, 2.83, 40.67], [-13.46, 0.11, 39.06], [-14.11, 1.93, 39.06], [-13.46, 2.81, 37.46], [-11.53, 2.83, 37.46], [-0.54, 1.91, 35.86], [-14.11, 1.93, 35.86], [-13.46, 2.81, 34.25], [-14.11, 4.63, 34.25], [-13.46, 0.11, 32.65], [-14.11, 1.93, 32.65], [-13.46, 2.82, 31.06], [-11.53, 2.81, 31.08], [-13.45, 0.13, 29.43], [-14.12, 1.94, 29.47], [-13.49, 2.85, 27.84], [-11.57, 2.78, 27.94], [-13.35, 0.28, 26.2], [-14.16, 1.98, 26.27], [-2.99, 1.18, 43.66], [-3.76, 2.82, 43.89], [-3.11, 3.72, 42.3], [-3.77, 0.12, 42.26], [-3.12, 1.02, 40.64], [-1.18, 1.03, 40.67], [-3.12, 3.71, 39.06], [-3.77, 0.13, 39.06], [-3.12, 1.01, 37.46], [-1.19, 1.03, 37.46], [-5.71, 0.11, 35.86], [-3.77, 0.13, 35.86], [-3.12, 1.01, 34.25], [-3.77, 2.83, 34.25], [-3.12, 3.71, 32.65], [-3.77, 0.13, 32.65], [-3.14, 1.03, 31.07], [-1.2, 1.01, 31.08], [-3.12, 3.77, 29.42], [-3.79, 0.17, 29.49], [-3.15, 1.12, 27.9], [-1.23, 0.97, 27.96], [-2.99, 4.0, 26.19], [-3.76, 0.28, 26.35], [-0.41, 4.78, 43.66], [-1.18, 1.02, 43.89], [-0.53, 1.92, 42.3], [-1.19, 3.72, 42.26], [-0.53, 4.62, 40.64], [-14.1, 4.63, 40.67], [-0.54, 1.91, 39.06], [-1.19, 3.73, 39.06], [-0.54, 4.61, 37.46], [-14.11, 4.63, 37.46], [-3.12, 3.71, 35.86], [-1.19, 3.73, 35.86], [-0.54, 4.61, 34.25], [-1.19, 1.03, 34.25], [-0.54, 1.91, 32.65], [-1.19, 3.73, 32.65], [-0.53, 4.61, 31.05], [-14.11, 4.64, 31.04], [-0.53, 1.91, 29.53], [-1.18, 3.72, 29.45], [-0.5, 4.6, 27.84], [-14.09, 4.68, 27.8], [-0.45, 1.99, 26.62], [-1.14, 3.68, 26.24], [-5.58, 2.98, 43.66], [-6.35, 4.63, 43.89], [-5.7, 0.12, 42.3], [-6.36, 1.92, 42.26], [-5.7, 2.82, 40.64], [-3.76, 2.83, 40.67], [-5.71, 0.11, 39.06], [-6.36, 1.93, 39.06], [-5.71, 2.81, 37.46], [-3.77, 2.83, 37.46], [-8.29, 1.91, 35.86], [-6.36, 1.93, 35.86], [-5.71, 2.81, 34.25], [-6.36, 4.63, 34.25], [-5.71, 0.11, 32.65], [-6.36, 1.93, 32.65], [-5.71, 2.81, 31.03], [-3.77, 2.85, 31.03], [-5.72, 0.12, 29.46], [-6.34, 1.94, 29.41], [-5.67, 2.86, 27.79], [-3.75, 2.94, 27.77], [-5.57, 0.31, 26.46], [-6.36, 1.97, 26.19], [-8.16, 4.78, 43.66], [-8.93, 1.02, 43.89], [-8.28, 1.92, 42.3], [-8.94, 3.72, 42.26], [-8.29, 4.62, 40.64], [-6.35, 4.63, 40.67], [-8.29, 1.91, 39.06], [-8.94, 3.73, 39.06], [-8.29, 4.61, 37.46], [-6.36, 4.63, 37.46], [-10.88, 3.71, 35.86], [-8.94, 3.73, 35.86], [-8.29, 4.61, 34.25], [-8.94, 1.03, 34.25], [-8.29, 1.91, 32.65], [-8.94, 3.73, 32.65], [-8.3, 4.59, 31.03], [-6.36, 4.62, 31.04], [-8.28, 1.87, 29.41], [-8.94, 3.68, 29.43], [-8.32, 4.51, 27.76], [-6.39, 4.63, 27.81], [-8.27, 1.79, 26.19], [-9.06, 3.5, 26.22]], "largest_force_eV_per_A": 0.051}, "run_times": ["structure search with the learned potential PET-MAD and D3 (216 atoms): 592 s on 16 vCPUs (AMD EPYC).", "r²SCAN+rVV10 potentials and edges of a bulk crystal in our DFT code, 2 runs (2 to 12 atoms): 6 to 7 s each on 16 vCPUs (AMD EPYC).", "HSE06 band edges of a bulk crystal in our DFT code, 2 runs (2 to 12 atoms): 4 to 13 s each on 16 vCPUs (AMD EPYC).", "r²SCAN+rVV10 relaxation of a slab in our DFT code, 3 runs (72 to 216 atoms): 104 to 1,057 s each on 16 vCPUs (AMD EPYC).", "r²SCAN+rVV10 single point of a slab in our DFT code, 3 runs (72 to 216 atoms): 41 to 259 s each on 16 vCPUs (AMD EPYC, Intel Xeon)."]}